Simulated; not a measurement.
{"material": "P-4m2 AlGaAs₂(100) [zincblende (110)] on P4/nmm LaCuOS(102)", "family": "junctions of semiconductors and insulators", "design": {"substrate": "LaCuOS", "film": "AlGaAs2", "fit": 1}, "method": "One abrupt interface between two stoichiometric slabs in vacuum, at 0 K, with the film strained to the substrate. Indices are on the axes of each space group's standard setting. Each crystal was relaxed beforehand in r²SCAN+rVV10 in VASP. The learned potential PET-MAD ranked its faces and endings, and with D3 chose the arrangement, and but for magnetic metals and some other magnets set the film's thinning and inner displacements and each slab's far face, which DFT holds as they are. r²SCAN+rVV10 in our DFT code (PAW, 480 eV, dipole correction) relaxed up to 6 Å on each side of the interface, and the same atoms of each slab alone, for up to three pairs of endings. The values are those of the pair with the highest work of separation less the cost of its two cuts, which is the potential's less what the bare slabs gain in DFT. Band edges are those of the unstrained bulk crystals in HSE06, plus any spin–orbit shift from r²SCAN in VASP, lined up by the atoms' potentials in each slab's middle, and followed to the interface along any field there.", "check_against_measurements": {"summary": "The valence offsets were compared with published measurements on 103 pairs, whatever face was measured, and the conduction offsets on 40, many of them derived from measured gaps. They were 0.91 and 0.93 eV off (root mean square). Half of the valence offsets were within 0.38 eV, but 19 missed by over 1 eV, and the worst by 3.9 eV. Sorted afterwards, those with a face that is said to be made neutral by a partly filled plane, or with a warning of a field, did no better than predicting no change, and those with a gap of over 6 eV were about 1.2 eV off. The work and the dipole are unchecked. About a fifth of the library was added after this comparison: most of its magnets, ordered alloys and semimetals, every crystal of over 24 atoms, and those with Pr, Nd or a noble gas.", "properties": {"valence offset": {"bar": "missed, with a mean error in a change of 0.92 eV, against a bar of 0.35 and 1.76 for predicting no change", "least_change_taken_as_resolved": "0.95 eV"}, "conduction offset": {"bar": "missed, with a mean error in a change of 0.70 eV, against a bar of 0.35 and 1.42 for predicting no change", "least_change_taken_as_resolved": "0.95 eV"}}}, "warnings": ["Under this face, AlGaAs₂'s ordered cell has planes with unlike shares of Ga and Al, where a random alloy's are alike. So its bare levels and the values belong to this ordering and ending, and needn't be the alloy's.", "AlGaAs₂ is a small ordered cell, which stands for a crystal whose mixed atoms are usually disordered. Its gap and band edges may differ from a random one's by a few tenths of an eV.", "Nothing tests how far the two crystals would react in time, or whether this interface could be grown. Other faces, endings or oxygen contents can give very different values."], "substrate": {"formula": "LaCuOS", "space_group": "P4/nmm", "lattice_lengths_A": [3.965, 3.965, 8.464], "face": "(102)", "cells_in_the_ending": 1, "outer_planes_before_relaxing": "CuO, LaS at 0.6 Å, LaS at 0.9 Å, CuO at 1.4 Å", "on_the_relaxed_bare_face": "each element's outermost atom lies at a depth of 0.0 Å for O, 0.6 Å for Cu, 0.6 Å for S and 0.7 Å for La", "hse06_gap_eV": 2.86, "r2scan_rvv10_gap_without_spin_orbit_coupling_eV": 1.91, "spin_orbit_coupling_included": true, "bare_ionisation_energy_eV": 4.62, "bare_electron_affinity_eV": 1.76}, "film": {"formula": "AlGaAs2", "space_group": "P-4m2", "lattice_lengths_A": [3.996, 3.996, 5.672], "face": "(100)", "cells_in_the_ending": 1, "outer_planes_before_relaxing": "AlAs, GaAs at 2.0 Å", "on_the_relaxed_bare_face": "each element's outermost atom lies at a depth of 0.0 Å for As, 0.7 Å for Al and 2.1 Å for Ga", "note": "The lattice lengths are the unstrained crystal's, and the bare levels the strained film's.", "hse06_gap_eV": 1.75, "r2scan_rvv10_gap_without_spin_orbit_coupling_eV": 1.46, "spin_orbit_coupling_included": true, "bare_ionisation_energy_eV": 5.44, "bare_electron_affinity_eV": 3.69}, "fit": "2 cells of AlGaAs₂(100) on 1 of LaCuOS(102), with [010] along [010], in 46.0 Å² and 104 atoms; the film is strained by +2.2% and −0.8% in the plane and −0.6% along its normal", "values": {"valence_offset_eV": 0.51, "conduction_offset_eV": -0.59, "work_of_separation_J_per_m2": 1.17, "shortest_distance_across_A": 1.8, "interface_dipole_eV": 1.34, "alignment": "straddling (type I), with the lower conduction edge in AlGaAs₂ and the higher valence edge in AlGaAs₂"}, "standard_errors": {}, "definitions": {"valence_offset_eV": "The film's valence edge less the substrate's.", "conduction_offset_eV": "The film's conduction edge less the substrate's.", "work_of_separation_J_per_m2": "The energy to part the interface into two relaxed slabs, with the film still strained.", "shortest_distance_across_A": "The shortest distance between an atom of the substrate and one of the film.", "interface_dipole_eV": "How far joining raises the film's levels against the substrate's, from where a common vacuum level puts them."}, "search": ["the learned potential PET-MAD, with D3's dispersion, relaxed 32 placings of 2 pairs of endings, and has a work of separation of 1.14 J/m² for this one", "LaCuOS ends, before relaxing and in one cell of its face, in CuO, LaS at 0.6 Å, LaS at 0.9 Å, CuO at 1.4 Å", "AlGaAs₂ ends, before relaxing and in one cell of its face, in AlAs, GaAs at 2.0 Å", "AlGaAs₂'s indices are on its ordered cell's axes, and its (100) is the (110) face of its parent zincblende"], "other_endings": ["in the same DFT with AlGaAs₂ ending in GaAs, AlAs at 2.0 Å, which ranks 0.29 J/m² behind: valence offset +0.09 eV, conduction offset −1.01 eV, dipole +1.03 eV and work of separation 0.88 J/m², with a bare ionisation energy of 5.56 eV for AlGaAs₂ and Ga–O nearest across (its joined cell's furthest atom, of Ga, moved 0.60 Å)"], "bonding": "shortest distance across 1.80 Å (Al–O, the film's atom first); contacts within 1.17 times their covalent radii and 0.7 Å of both atoms' shortest: Al–O 2.2 per nm² at 1.80 Å, As–La 6.5 per nm² at 3.27–3.51 Å", "structure": {"cell_A": [[3.965, 0.0, 0.0], [0.0, 11.598, 0.0], [0.0, 0.0, 56.0]], "symbols": "Cu O S La La S Cu O Cu O S La La S Cu O Cu O S La La S Cu O Cu O S La La S Cu O Cu O S La La S Cu O Cu O S La La S Cu O Cu O S La La S Cu O Ga As Al As Ga As Al As Ga As Al As Ga As Al As Ga As Al As Ga As Al As Ga As Al As Ga As Al As Ga As Al As Ga As Al As Ga As Al As Ga As Al As", "substrate_atoms": 56, "positions_from_the_learned_potential_A": [[0.0, 7.12, 7.1], [3.96, 1.16, 6.52], [0.0, 9.42, 7.12], [3.96, 3.4, 7.21], [1.98, 0.24, 7.31], [1.99, 5.98, 7.38], [1.98, 8.5, 8.11], [1.98, 2.49, 7.99], [0.0, 9.7, 9.47], [3.96, 3.83, 9.45], [0.01, 0.43, 9.97], [3.96, 6.14, 10.05], [1.98, 2.91, 10.35], [1.99, 8.67, 10.44], [1.98, 11.01, 10.87], [1.98, 5.19, 10.9], [0.0, 0.76, 12.34], [0.0, 6.56, 12.34], [0.0, 3.1, 12.86], [0.0, 8.83, 12.92], [1.98, 5.63, 13.2], [1.98, 11.37, 13.26], [1.98, 2.11, 13.79], [1.98, 7.91, 13.79], [0.0, 3.47, 15.23], [0.0, 9.27, 15.23], [0.0, 5.81, 15.76], [0.0, 11.54, 15.81], [1.98, 8.34, 16.1], [1.98, 2.48, 16.15], [1.98, 4.82, 16.68], [1.98, 10.62, 16.68], [0.0, 6.18, 18.13], [0.0, 0.38, 18.13], [0.0, 8.52, 18.65], [0.0, 2.66, 18.71], [1.98, 11.05, 18.99], [1.98, 5.19, 19.05], [1.98, 7.53, 19.57], [1.98, 1.73, 19.57], [3.96, 8.79, 21.02], [0.0, 3.1, 21.04], [3.96, 11.2, 21.36], [0.0, 5.37, 21.67], [1.98, 2.13, 21.86], [1.98, 7.79, 21.98], [1.97, 10.14, 22.22], [1.99, 4.42, 22.56], [0.01, 11.44, 23.68], [0.0, 5.89, 24.05], [0.01, 2.16, 24.53], [0.01, 8.15, 24.75], [1.98, 4.78, 24.83], [2.0, 10.41, 24.52], [2.0, 1.09, 24.96], [1.99, 7.25, 25.83], [0.02, 3.19, 48.78], [2.0, 7.81, 49.48], [2.0, 6.52, 47.37], [0.02, 5.08, 47.26], [0.02, 3.6, 45.27], [2.0, 7.93, 45.31], [1.99, 6.51, 43.31], [0.01, 5.07, 43.31], [0.01, 3.61, 41.32], [1.99, 7.95, 41.32], [1.99, 6.51, 39.34], [0.01, 5.07, 39.34], [0.01, 3.61, 37.35], [1.99, 7.95, 37.35], [1.99, 6.51, 35.37], [0.01, 5.07, 35.37], [0.01, 3.61, 33.38], [1.99, 7.95, 33.38], [1.99, 6.48, 31.4], [0.01, 5.03, 31.38], [0.01, 3.63, 29.33], [1.99, 8.0, 29.49], [1.99, 6.59, 27.51], [0.01, 5.08, 27.39], [0.02, 8.99, 48.78], [2.0, 2.01, 49.48], [2.0, 0.72, 47.37], [0.02, 10.88, 47.26], [0.02, 9.4, 45.27], [2.0, 2.13, 45.31], [1.99, 0.71, 43.31], [0.01, 10.87, 43.31], [0.01, 9.41, 41.32], [1.99, 2.15, 41.32], [1.99, 0.71, 39.34], [0.01, 10.87, 39.34], [0.01, 9.41, 37.35], [1.99, 2.15, 37.35], [1.99, 0.71, 35.37], [0.01, 10.87, 35.37], [0.01, 9.41, 33.38], [1.99, 2.15, 33.38], [1.99, 0.74, 31.38], [0.01, 10.9, 31.43], [0.01, 9.43, 29.49], [1.99, 2.14, 29.33], [1.99, 0.32, 27.68], [0.0, 10.59, 27.34]], "relaxed_positions_A": [[0.0, 7.12, 7.1], [3.96, 1.16, 6.52], [0.0, 9.42, 7.12], [3.96, 3.4, 7.21], [1.98, 0.24, 7.31], [1.99, 5.98, 7.38], [1.98, 8.5, 8.11], [1.98, 2.49, 7.99], [0.0, 9.7, 9.47], [3.96, 3.83, 9.45], [0.01, 0.43, 9.97], [3.96, 6.14, 10.05], [1.98, 2.91, 10.35], [1.99, 8.67, 10.44], [1.98, 11.01, 10.87], [1.98, 5.19, 10.9], [0.0, 0.76, 12.34], [0.0, 6.56, 12.34], [0.0, 3.1, 12.86], [0.0, 8.83, 12.92], [1.98, 5.63, 13.2], [1.98, 11.37, 13.26], [1.98, 2.11, 13.79], [1.98, 7.91, 13.79], [0.0, 3.47, 15.23], [0.0, 9.27, 15.23], [0.0, 5.81, 15.76], [0.0, 11.54, 15.81], [1.98, 8.34, 16.1], [1.98, 2.48, 16.15], [1.98, 4.82, 16.68], [1.98, 10.62, 16.68], [0.0, 6.18, 18.13], [0.0, 0.38, 18.13], [0.0, 8.52, 18.65], [0.0, 2.66, 18.71], [1.98, 11.05, 18.99], [1.98, 5.19, 19.05], [1.98, 7.53, 19.57], [1.98, 1.73, 19.57], [3.96, 8.82, 21.04], [0.0, 3.12, 21.04], [3.96, 11.21, 21.39], [0.0, 5.39, 21.68], [1.98, 2.14, 21.86], [1.98, 7.82, 22.0], [1.98, 10.14, 22.29], [1.98, 4.44, 22.56], [0.01, 11.43, 23.72], [0.0, 5.9, 24.08], [0.0, 2.19, 24.54], [0.01, 8.14, 24.79], [1.99, 4.76, 24.84], [1.99, 10.45, 24.57], [1.99, 1.12, 24.93], [1.99, 7.26, 25.88], [0.01, 3.18, 48.83], [1.99, 7.79, 49.53], [2.0, 6.5, 47.42], [0.01, 5.06, 47.31], [0.01, 3.58, 45.32], [1.99, 7.91, 45.36], [1.99, 6.49, 43.36], [0.01, 5.05, 43.36], [0.01, 3.59, 41.37], [1.99, 7.93, 41.37], [1.99, 6.49, 39.39], [0.01, 5.05, 39.39], [0.01, 3.59, 37.4], [1.99, 7.93, 37.4], [1.99, 6.49, 35.42], [0.01, 5.05, 35.42], [0.01, 3.59, 33.43], [1.99, 7.93, 33.43], [1.99, 6.45, 31.45], [0.01, 4.99, 31.42], [0.01, 3.6, 29.36], [1.99, 7.97, 29.53], [1.99, 6.57, 27.54], [0.01, 5.07, 27.43], [0.01, 8.97, 48.83], [1.99, 1.99, 49.53], [2.0, 0.71, 47.42], [0.01, 10.86, 47.31], [0.01, 9.38, 45.32], [1.99, 2.11, 45.36], [1.99, 0.69, 43.36], [0.01, 10.85, 43.36], [0.01, 9.39, 41.37], [1.99, 2.13, 41.37], [1.99, 0.69, 39.39], [0.01, 10.85, 39.39], [0.01, 9.39, 37.4], [1.99, 2.13, 37.4], [1.99, 0.69, 35.42], [0.01, 10.85, 35.42], [0.01, 9.39, 33.43], [1.99, 2.13, 33.43], [1.99, 0.72, 31.43], [0.01, 10.88, 31.48], [0.01, 9.4, 29.54], [1.99, 2.12, 29.35], [1.99, 0.23, 27.78], [0.01, 10.53, 27.37]], "largest_force_eV_per_A": 0.016}, "run_times": ["structure search with the learned potential PET-MAD and D3 (104 atoms): 162 s on 16 vCPUs (Intel Xeon).", "r²SCAN+rVV10 potentials and edges of a bulk crystal in our DFT code, 2 runs (4 to 8 atoms): 4 to 7 s each on 16 vCPUs (AMD EPYC, Intel Xeon).", "HSE06 band edges of a bulk crystal in our DFT code, 2 runs (4 to 8 atoms): 9 s each on 16 vCPUs (AMD EPYC).", "r²SCAN+rVV10 relaxation of a slab in our DFT code, 5 runs (48 to 104 atoms): 85 to 513 s each on 16 vCPUs (Intel Xeon).", "r²SCAN+rVV10 single point of a slab in our DFT code, 5 runs (48 to 104 atoms): 38 to 332 s each on 16 vCPUs (Intel Xeon)."]}